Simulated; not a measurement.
{"property": "segregation of a dopant, solute or vacancy to a planar fault", "host": "InN", "host_structure": "wurtzite", "fault": "inversion domain boundary of the type IDB* on (1 0 -1 0)", "guest": "Be on a site of In, at a charge of −1", "series": ["Guests on sites of In at the inversion domain boundary of the type IDB* on (1 0 -1 0) in wurtzite InN"], "definition": "A segregation energy is that of the cell with the guest at a site, less that with it at the reference, 8.2 Å from the fault's middle. A negative one means that the fault binds the guest. The two elements change places across the boundary, and one side is shifted by c/2, so that as built no like atoms bond. The cell has a uniform background of opposite charge, and no free carriers. The record is for this charge alone, which needn't be the stable one.", "method": "r²SCAN, with plane waves and PAW, in a fixed periodic cell of 288 sites, in which the faults lie 18 Å apart and the guest 10.6 Å from its images. The learned potential PET-MAD, which knows no charge, relaxed 24 starts, with the guest or its neighbours pushed off each site. r²SCAN relaxed every atom, from each ideal site, shaken and without symmetry. The plane waves faded out smoothly about a cutoff of 510 eV, with Gaussian smearing of 0.01 eV, and energies are taken to zero width. The k-mesh was 2×2×1, shifted off Γ. The DFT code's search for lower electronic states ran on each final structure, and included magnetic ones. HSE06 and PBEsol repeated the main sites as single points on r²SCAN's structures, at 480 and 480 eV. The structures were scaled by 0.998 for PBEsol, which brings the pure host to that functional's own volume. There is no spin–orbit coupling, and no vibration or temperature. Neighbours are listed out to 2.64 Å, or to 1.22 times the nearest one's distance if that is more.", "known_errors": "No segregation energy has been checked against a measurement. Wider or longer cells moved ten guests' energies by 0.003 eV (3%) on average, and at most by 0.019. A search with about three times the starts, and harder shakes, changed one of 32 cases drawn at random by over 0.01 eV: an interstitial H, by 0.08. None of those guests had a lone pair.", "segregation_energy_on_the_site_nearest_the_fault's_middle_eV": {"r2SCAN": -0.126, "HSE06": -0.148, "PBEsol": -0.106}, "agreement": "The methods agree on the sign. They span 0.042, or 33% of their mean size.", "sites": [{"height_ang": -1.08, "segregation_energy_eV": {"r2SCAN": -0.126, "HSE06": -0.148, "PBEsol": -0.106}, "r2SCAN": {"without_the_guest": {"neighbours_ang": "2 N at 2.145, 1 N at 2.161, 1 N at 2.207", "bader_charge_e": 1.55}, "neighbours_ang": "1 N at 1.831, 2 N at 1.873, 1 N at 1.907", "move_off_the_site_ang": 0.12, "bader_charge_e": 1.74, "gap_on_a_mesh_that_misses_the_band_edges_eV": 1.02}}, {"height_ang": -2.07, "segregation_energy_eV": {"r2SCAN": -0.073, "HSE06": -0.066, "PBEsol": -0.074}, "r2SCAN": {"without_the_guest": {"neighbours_ang": "2 N at 2.141, 2 N at 2.167", "bader_charge_e": 1.56}, "neighbours_ang": "1 N at 1.836, 2 N at 1.867, 1 N at 1.898", "move_off_the_site_ang": 0.03, "bader_charge_e": 1.74, "gap_on_a_mesh_that_misses_the_band_edges_eV": 1.03}}, {"height_ang": -4.13, "segregation_energy_eV": {"r2SCAN": -0.026}, "r2SCAN": {"without_the_guest": {"neighbours_ang": "2 N at 2.159, 2 N at 2.167", "bader_charge_e": 1.55}, "neighbours_ang": "1 N at 1.851, 1 N at 1.877, 2 N at 1.889", "move_off_the_site_ang": 0.03, "bader_charge_e": 1.74, "gap_on_a_mesh_that_misses_the_band_edges_eV": 1.07}}, {"height_ang": -5.15, "segregation_energy_eV": {"r2SCAN": 0.005}, "r2SCAN": {"without_the_guest": {"neighbours_ang": "3 N at 2.161, 1 N at 2.171", "bader_charge_e": 1.55}, "neighbours_ang": "1 N at 1.860, 1 N at 1.870, 2 N at 1.889", "move_off_the_site_ang": 0.02, "bader_charge_e": 1.74, "gap_on_a_mesh_that_misses_the_band_edges_eV": 1.07}}, {"height_ang": -7.2, "segregation_energy_eV": {"r2SCAN": -0.004}, "r2SCAN": {"without_the_guest": {"neighbours_ang": "3 N at 2.162, 1 N at 2.170", "bader_charge_e": 1.55}, "neighbours_ang": "1 N at 1.856, 1 N at 1.868, 2 N at 1.893", "move_off_the_site_ang": 0.02, "bader_charge_e": 1.74, "gap_on_a_mesh_that_misses_the_band_edges_eV": 1.09}}, {"height_ang": -8.22, "role": "the reference", "stands_at_eV": 0.0, "r2SCAN": {"without_the_guest": {"neighbours_ang": "3 N at 2.161, 1 N at 2.171", "bader_charge_e": 1.55}, "neighbours_ang": "1 N at 1.857, 1 N at 1.868, 2 N at 1.893", "move_off_the_site_ang": 0.02, "bader_charge_e": 1.74, "gap_on_a_mesh_that_misses_the_band_edges_eV": 1.09}}], "clean_fault_r2SCAN": {"energy_mJ_per_m2": 209, "expansion_along_the_normal_ang": 0.058, "volume_for_each_site_ang3": 15.64}, "perfect_crystal_r2SCAN": {"space_group": "P6_3mc (186)", "unstrained_cell_to_which_the_indices_refer": {"a_ang": 3.548, "b_ang": 3.548, "c_ang": 5.722, "alpha": 90.0, "beta": 90.0, "gamma": 120.0}, "bulk_modulus_at_fixed_shape_and_sites_GPa": 140, "unstrained_gap_eV": 0.08}, "structures_r2SCAN": {"about": "The atoms are those nearest the guest, in Å from it, with z along the fault's normal.", "cell_ang": [[10.643, 0.0, 0.0], [0.0, 11.444, 0.0], [0.0, 0.0, 36.984]], "at_a_height_of_-1.08_ang": ["Be 0.000 0.000 0.000", "N 0.000 -1.829 -0.070", "N -1.541 0.669 -0.829", "N 1.541 0.669 -0.829", "N 0.000 0.207 1.896", "In 0.000 -1.974 2.066", "In -1.734 -2.699 -0.949", "In 1.735 -2.700 -0.949", "In -1.720 0.082 -2.916", "In 1.722 0.082 -2.916", "In -1.714 2.833 -0.903", "In 1.715 2.833 -0.903", "In -3.466 0.118 0.008", "In 3.467 0.118 0.007", "In -1.717 0.781 3.048", "In 1.717 0.781 3.048", "N 0.000 3.685 0.027"], "at_the_reference": ["Be 0.000 0.000 0.000", "N 0.000 -1.857 0.011", "N 0.000 0.622 -1.761", "N 1.553 0.620 0.886", "N -1.553 0.620 0.886", "In 0.000 -2.747 -1.959", "In 1.716 -2.741 0.989", "In -1.716 -2.741 0.989", "In 1.722 0.029 -2.944", "In -1.721 0.029 -2.944", "In 0.000 2.791 -1.966", "In 1.724 2.789 0.992", "In -1.724 2.789 0.992", "In -1.722 0.032 2.969", "In 1.722 0.032 2.969", "In 3.471 0.037 0.017", "In -3.471 0.037 0.017", "N 0.000 3.625 0.014"]}, "run_times": ["r²SCAN relaxation of the perfect crystal, in the DFT code (4 atoms): 14 s on 8 vCPUs (AMD EPYC).", "a search of a boundary's structures on the learned potential PET-MAD (48 atoms): 53 s on 16 vCPUs (AMD EPYC).", "r²SCAN relaxation of a fault, with single points of it and of the perfect crystal, in the DFT code (48 atoms): 321 s on 16 vCPUs (AMD EPYC).", "a search of a guest's sites and forms on the learned potential PET-MAD (288 atoms): 116 s on 16 vCPUs (AMD EPYC).", "r²SCAN runs of the wide cell without a guest, in the DFT code, 2 runs (288 atoms): 71 to 540 s each on 16 vCPUs (Intel Xeon).", "r²SCAN relaxation and single point of a guest at one site, in the DFT code, 6 runs (288 atoms): 31 to 32 s each on one H100.", "HSE06 single points on r²SCAN's structures, in the DFT code (288 atoms): 150 s on one H100.", "PBEsol search for the perfect crystal's volume, in the DFT code (4 atoms): 5 s on 8 vCPUs (AMD EPYC).", "PBEsol single points on r²SCAN's structures, in the DFT code, 3 runs (288 atoms): 1,261 to 1,626 s each on 16 vCPUs (Intel Xeon)."]}